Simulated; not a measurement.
{"formula": "RbSb2Cl7", "space_group": "P-1", "property": "orbital make-up of the electronic states", "method": {"name": "r²SCAN+rVV10, with Löwdin's projections of the states", "program": "our DFT code", "known_error": "In our tests on 61 crystals, our DFT code and VASP agreed within 0.05 eV on a centre and 1 point on a share nine times in ten, but another choice of orbitals often changes a share by 10 to 60% of itself, and typically moves a centre by 0.1 eV, or by 0.3 for an early metal's d and 0.7 for a metal's p."}, "notes": ["Our DFT code projects the states on free atoms' orbitals, made orthogonal by Löwdin's method, and our own script averages over energy, so counts and shares are approximate.", "A shell's centre is the mean energy of the middle 80% of its filled states, over all its element's atoms, and its marks are the means around their 10% and 90% points. Its count includes its share of the bonds, so a formally empty shell has one too.", "Energies are from the valence-band top, and states are counted down to −17 eV. A shell may have gaps between its marks, so its centre is a mean and needn't be a level. Weight in a distant band can pull a mark far out, and the centre too.", "The shares of the highest filled and the lowest empty state are means over any states that are degenerate with them. Those within 0.3 eV can differ, since a flatter band nearby can outweigh that state.", "The rest of the states lies in shells that aren't named, such as most elements' outer s, or in no orbital, as between the atoms. Most metals' empty p shells aren't projected on, so their neighbours' counts and shares take in part of that weight.", "These states are calculated without spin–orbit coupling, which would split Rb 4p and Sb 5p.", "The remaining notes are on the crystal's structure and ground state.", "The gap of a halide in r²SCAN+rVV10 is typically 25 to 35% too narrow, by our tests."], "values": {"filled_shells": {"Rb 4p": {"electrons_per_atom": 6.0, "centre_eV": -8.98, "lower_mark_eV": -9.0, "upper_mark_eV": -8.9}, "Sb 5s": {"electrons_per_atom": 1.9, "centre_eV": -6.92, "lower_mark_eV": -12.5, "upper_mark_eV": -0.2}, "Sb 5p": {"electrons_per_atom": 2.0, "centre_eV": null, "lower_mark_eV": null, "upper_mark_eV": -1.6}, "Cl 3p": {"electrons_per_atom": 5.5, "centre_eV": -1.97, "lower_mark_eV": -4.0, "upper_mark_eV": -0.7}}, "shares_within_0.3_eV_of_the_valence_band_top_percent": {"Cl 3p": 74, "Sb 5s": 18, "Sb 5p": 7, "the rest": 1}, "shares_within_0.3_eV_of_the_conduction_band_bottom_percent": {"Sb 5p": 64, "Cl 3p": 22, "Sb 5s": 2, "the rest": 12}, "shares_of_the_highest_filled_state_percent": {"Cl 3p": 74, "Sb 5s": 19, "Sb 5p": 6, "the rest": 1}, "shares_of_the_lowest_empty_state_percent": {"Sb 5p": 62, "Cl 3p": 22, "Sb 5s": 3, "the rest": 13}}, "structure": {"cell": {"a": 6.873, "b": 8.956, "c": 10.58, "alpha": 76.93, "beta": 74.68, "gamma": 72.79}, "sites": [["Rb", "2i", 0.0839, 0.1761, 0.1449], ["Sb", "2i", 0.292, 0.6405, 0.1565], ["Sb", "2i", 0.4697, 0.2554, 0.5031], ["Cl", "2i", 0.083, 0.2563, 0.8075], ["Cl", "2i", 0.255, 0.5007, 0.9866], ["Cl", "2i", 0.2103, 0.3504, 0.3464], ["Cl", "2i", 0.2477, 0.8431, 0.344], ["Cl", "2i", 0.3145, 0.945, 0.6302], ["Cl", "2i", 0.3271, 0.5651, 0.6384], ["Cl", "2i", 0.3405, 0.8667, 0.982]], "relaxed_in": "r²SCAN+rVV10", "starting_structure": "a guess, made by putting other elements into another crystal's structure, and relaxing or resizing it with learned potentials"}, "ground_state": {"method": "r²SCAN+rVV10", "program": "our DFT code", "energy_above_hull_meV_per_atom": 0, "magnetic_order": "none"}, "notes_on_the_results": {"notes": ["Part of Sb 5p lies far down, among the s bands, which pull its lower mark down to −14.5 eV, and can pull its centre too, which comes out at −4.70 eV, so neither is given as a value.", "The highest energy at which Rb 4p holds most of the states is −8.92 eV, and the next band begins 0.45 eV above that."]}, "run_times": {"this_property": ["Our DFT code, r²SCAN+rVV10 single point with density of states (20 atoms, 36 k-points, 378-point k-mesh for the density of states): 65 s on 16 vCPUs (AMD EPYC)."]}}